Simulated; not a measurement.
{"solid": "Sc2C3", "about": "A crystal that was tested as a rival to conductors in their atomic layer deposition. It may be unstable, or no solid at these temperatures. It was relaxed from a database's structure, with no shaking. No other forms were searched, so this needn't be the lowest or the usual one.", "method": "Plane-wave PAW DFT, with no Hubbard U or spin–orbit coupling. rev-vdW-DF2 made the structures, and the other functionals are single points on those. Each energy had a search for lower electronic states, and is extrapolated to no smearing. optB88-vdW is close kin to rev-vdW-DF2, so their agreement shows little, and RPBE has no dispersion, which leaves layered and molecular crystals strained or unbound. Every functional's thermal terms come from rev-vdW-DF2's harmonic phonons (by phonopy), at a fixed volume, with no electronic, magnetic or configurational entropy. Melting, sublimation and other changes of phase are ignored.", "lab_check": "This sort of solid hasn't been checked against measurements here.", "formation_in_eV_an_atom": {"from": "solid Sc and graphite", "static_energy": {"rev-vdW-DF2": -0.387, "r²SCAN+rVV10": -0.422, "optB88-vdW": -0.413, "RPBE": -0.251}, "agreement_on_that": "The methods agree on the sign, and range over 0.17 eV an atom, or 46% of their mean.", "enthalpy_at_298_K": {"rev-vdW-DF2": -0.42, "r²SCAN+rVV10": -0.455, "optB88-vdW": -0.446, "RPBE": -0.284}, "free_energy_at_200_°C": {"rev-vdW-DF2": -0.44, "r²SCAN+rVV10": -0.475, "optB88-vdW": -0.466, "RPBE": -0.304}, "free_energy_at_300_°C": {"rev-vdW-DF2": -0.446, "r²SCAN+rVV10": -0.481, "optB88-vdW": -0.472, "RPBE": -0.31}, "free_energy_at_400_°C": {"rev-vdW-DF2": -0.453, "r²SCAN+rVV10": -0.488, "optB88-vdW": -0.479, "RPBE": -0.317}}, "in_rev-vdW-DF2": {"space_group": "I-43d (220)", "volume_in_Å³_an_atom": 11.22, "shortest_distances_in_Å": {"C–C": 1.333, "C–Sc": 2.33, "Sc–Sc": 3.157}, "structure": {"cell": {"a_Å": 6.63, "b_Å": 6.63, "c_Å": 6.63, "alpha": 109.471, "beta": 109.471, "gamma": 109.471}, "fractional_positions": "Sc 0.5000 0.0000 0.5999; Sc 0.0999 0.5000 0.0000; Sc 0.4001 0.4001 0.4001; Sc 0.0000 0.0999 0.5000; Sc 0.9001 0.9001 0.9001; Sc 0.0000 0.5999 0.5000; Sc 0.5999 0.5000 0.0000; Sc 0.5000 0.0000 0.0999; C 0.7880 0.2500 0.0380; C 0.9620 0.2500 0.2120; C 0.7500 0.2880 0.5380; C 0.2120 0.9620 0.2500; C 0.2500 0.2120 0.9620; C 0.2880 0.5380 0.7500; C 0.7120 0.7500 0.4620; C 0.0380 0.7880 0.2500; C 0.5380 0.7500 0.2880; C 0.7500 0.4620 0.7120; C 0.2500 0.0380 0.7880; C 0.4620 0.7120 0.7500"}, "phonons": {"atoms_in_the_supercell": 80, "highest_in_cm⁻¹_with_no_LO–TO_splitting": 1440, "zero_point_energy_in_eV_an_atom": 0.074, "entropy_at_298_K_in_J/K_a_mole_of_formula_units": 103.7}}, "doubts": ["Some of these results are doubtful; see the notes after them."], "notes_on_the_results": {"doubts": ["2.5% of its modes are imaginary, down to 125i cm⁻¹, so either this structure would distort or the supercell or its k-mesh is too small. They count as 50 cm⁻¹, which makes its entropy doubtful.", "r²SCAN+rVV10's value counts from a magnetic state of Sc, which has no moment in rev-vdW-DF2."]}, "run_times": ["rev-vdW-DF2 relaxation of a crystal (20 atoms): 9 s on 16 vCPUs (AMD EPYC).", "rev-vdW-DF2 single point, with a search for lower electronic states (20 atoms): 16 s on 16 vCPUs (AMD EPYC).", "r²SCAN+rVV10 single point, with a search for lower electronic states (20 atoms): 35 s on 16 vCPUs (AMD EPYC).", "optB88-vdW single point, with a search for lower electronic states (20 atoms): 24 s on 16 vCPUs (AMD EPYC).", "RPBE single point, with a search for lower electronic states (20 atoms): 14 s on 16 vCPUs (AMD EPYC).", "rev-vdW-DF2 forces for phonopy's finite displacements, in the DFT code (80 atoms): 127 s on 16 vCPUs (AMD EPYC)."]}